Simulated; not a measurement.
{"subject": "a clean grain boundary", "material": "MoP (WC type)", "boundary": "(41-51) twin boundary", "method": "Plane-wave PAW DFT in our DFT code, at 0 K, without vibrations or spin–orbit coupling. The cell is a periodic bicrystal of 80 atoms, with two equivalent boundaries about 12 Å apart. r²SCAN relaxed its atoms (to 0.01 eV/Å, from a shaken start in place of the program's test for saddles) and its third vector, with the other two held at r²SCAN's bulk lattice. The boundary's energy is the bicrystal's excess over the perfect crystal, on the same k-points in the plane. The work of separation is the energy to part one boundary into two faces in the same repeat, so it has no plastic work and no larger reconstruction. The faces are as the cut leaves them, and may keep part of the boundary. They may also be rough, or rebuild within that repeat as they relax. r²SCAN relaxed the faces on a coarser mesh, and their energy is on the bicrystal's. The values in PBEsol and RPBE are single points on r²SCAN's structures, scaled evenly to each method's own bulk volume. The bicrystal's mesh has 68 k-points, a Gaussian smearing of 0.15 eV is extrapolated to none, and the smooth cutoff's middle is 450 eV in r²SCAN, 450 eV in PBEsol and 450 eV in RPBE. The search for lower electronic states was on for these energies.", "search": "Potentials only proposed the structures. 2,837 trials, many with annealing, varied the grains' slide and the boundary's number of atoms, in repeats of up to 2 coincidence cells, at the crystal's own composition. Most ran on the learned potential NEP89, and the learned potential PET-MAD ranked the best. The first two searches, which were independent, ended on the same energy. r²SCAN relaxed 3 candidates, and this is the lowest that ended soundly, or the simplest within 0.003 J/m² plus 0.7% of it. The cut is the weaker in r²SCAN of the two weakest that the potential found in 777 trials, in the boundary's own repeat and a larger one. It tried flat and wavy cuts, and others from annealing which side each atom goes to, on a fitted count of broken bonds.", "lab_check": "Our energies of conducting compounds' boundaries have no lab check, as we found no usable measurement.", "our_tests": "These are of samples from all our crystals. Of 62 boundaries searched again, about three times as long and from other seeds, 4 fell by 3 to 5% in energy and no other by over 1%. In 30, grains 1.7 times as thick changed the energy by 1.3% on average (at most 6.5%), and the excess volume by 0.03 Å (10% of its mean). Relaxing 13 again, with no symmetry and the program's own tolerances and test for saddles, left 12 within 0.5%, while one grain of the other transformed. On six, VASP's r²SCAN was within 3% of our DFT code's in the work of separation, and in the energy within 4%, or 0.003 J/m² for a twin of 0.02.", "doubts": ["Its work of separation is an upper bound, as a larger repeat or a further search may find a weaker cut."], "geometry": {"relation": "The upper grain is the lower one turned by 180° about the boundary's normal.", "disorientation_deg": 31, "lower_grain's_directions": {"x": "[-12-1-3]"}, "r²SCAN_lattice_constants_A": [3.235, 3.235, 3.181], "in_series": ["twins by 180° about the boundary's normal"]}, "boundary_energy_J_m2": {"r²SCAN": 1.916, "PBEsol": 1.926, "RPBE": 1.728}, "work_of_separation_J_m2": {"r²SCAN": 2.87, "PBEsol": 3.26, "RPBE": 2.32}, "agreement": "The methods agree on the sign of the boundary's energy, and span 10% of r²SCAN's value. The methods agree on the sign of the work of separation, and span 33% of r²SCAN's value.", "r²SCAN_plain_faces": {"about": "r²SCAN relaxed the perfect crystal's slab, 14 Å thick or more and in its smallest repeat, at the flat cut on this plane that the potential found weakest. Where the grains' planes differ, it's the mean of their two slabs. The work to those faces is the work of that cleaving less the boundary's energy.", "work_of_cleaving_the_perfect_crystal_J_m2": 4.89, "work_of_separation_to_those_faces_J_m2": 2.97}, "r²SCAN_form": {"about": "A bond joins unlike atoms within 3.07 Å, so any between like atoms go uncounted. An atom is disturbed if its nearest shells, of twelve or more atoms, lie, as a root mean square, over a tenth of the shortest bond from their places in either grain. A hole's radius is the distance from its middle to the nearest nucleus. Counts are for one boundary.", "excess_volume_A3_per_A2": 0.19, "repeat_in_coincidence_cells": 1, "repeat's_area_A2": 48.0, "the_boundary's_plane_is": "no mirror or glide plane", "disturbed_atoms_per_nm2": 41.6, "net_bonds_missing_per_nm2": 10.4, "bonds_cut_in_separation_per_nm2": 25.0, "shortest_distances_A": {"bicrystal": {"Mo–Mo": 2.73, "Mo–P": 2.28, "P–P": 2.27}, "bulk": {"Mo–Mo": 3.18, "Mo–P": 2.45, "P–P": 3.18}}, "roomiest_hole's_radius_A": {"bicrystal": 2.14, "bulk": 2.03}}, "r²SCAN_sites": {"about": "The 12 most disturbed of the boundary's unlike sites, and then the bulk's.", "columns": ["element", "height_over_the_boundary_A", "in_each_repeat", "bonds", "shortest_bond_A", "mean_bond_A", "voronoi_volume_A3", "bader_charge_e"], "rows": [["Mo", -0.69, 1, 4, 2.35, 2.43, 15.2, 0.53], ["P", 0.52, 1, 4, 2.39, 2.51, 15.4, -0.44], ["P", -0.39, 1, 5, 2.28, 2.38, 15.0, -0.8], ["Mo", 0.24, 1, 6, 2.34, 2.49, 14.9, 0.81], ["P", -0.66, 1, 5, 2.43, 2.58, 16.0, -0.62], ["Mo", 1.72, 1, 5, 2.28, 2.36, 14.1, 0.73], ["P", -1.51, 1, 5, 2.34, 2.4, 14.0, -0.68], ["Mo", 0.92, 1, 4, 2.41, 2.45, 16.2, 0.65], ["P", 1.12, 1, 5, 2.4, 2.46, 16.1, -0.73], ["P", -1.87, 1, 6, 2.37, 2.52, 15.6, -0.84], ["Mo", 2.03, 1, 6, 2.44, 2.52, 16.1, 0.84], ["Mo", -1.2, 1, 5, 2.4, 2.42, 15.8, 0.79], ["Mo", "bulk", null, 6, 2.45, 2.45, 14.4, 0.81], ["P", "bulk", null, 6, 2.45, 2.45, 14.4, -0.81]]}, "r²SCAN_other_forms": [{"repeat_in_coincidence_cells": 1, "boundary_energy_J_m2": 1.973, "excess_volume_A3_per_A2": 0.36}, {"repeat_in_coincidence_cells": 1, "boundary_energy_J_m2": 2.012, "excess_volume_A3_per_A2": 0.42}], "r²SCAN_structure": {"about": "The relaxed bicrystal, in Cartesian Å. One boundary lies at z = 12.20, and the other at about 0.", "cell": [[4.537, 0.0, 0.0], [1.306, 10.585, 0.0], [0.0, 0.0, 24.402]], "atoms": ["Mo 4.67 9.67 0.24", "P 4.27 7.19 0.52", "Mo 1.11 1.25 0.92", "P 2.35 9.38 1.12", "Mo 3.30 3.37 1.72", "P 3.34 0.99 1.79", "Mo 1.05 5.62 2.03", "P 1.05 3.18 2.42", "Mo 3.40 7.81 2.65", "P 3.33 5.41 2.93", "Mo 5.76 10.00 3.25", "P 1.14 7.55 3.52", "Mo 2.17 1.57 3.91", "P 3.48 9.75 4.18", "Mo 4.46 3.78 4.48", "P 4.44 1.33 4.79", "Mo 2.24 5.97 5.05", "P 2.19 3.54 5.38", "Mo 4.56 8.16 5.65", "P 4.51 5.72 5.95", "Mo 2.34 10.34 6.29", "P 2.29 7.91 6.56", "Mo 3.33 1.95 6.89", "P 4.61 10.09 7.19", "Mo 1.09 4.14 7.49", "P 1.06 1.70 7.78", "Mo 3.41 6.32 8.05", "P 3.37 3.89 8.38", "Mo 1.20 8.53 8.67", "P 1.13 6.09 8.94", "Mo 2.13 0.10 9.29", "P 3.48 8.27 9.52", "Mo 4.50 2.30 9.86", "P 5.67 10.45 10.33", "Mo 2.19 4.46 10.45", "P 2.23 2.05 10.69", "Mo 4.55 6.71 11.00", "Mo 2.33 8.77 11.51", "P 4.42 4.35 11.54", "P 2.25 6.41 11.81", "Mo 1.17 0.91 12.44", "P 1.57 3.40 12.72", "Mo 4.74 9.33 13.12", "P 3.49 1.21 13.32", "Mo 2.54 7.22 13.92", "P 2.50 9.59 13.99", "Mo 4.80 4.97 14.23", "P 4.80 7.40 14.62", "Mo 2.44 2.77 14.85", "P 2.52 5.17 15.13", "Mo 0.09 0.58 15.45", "P 4.70 3.04 15.72", "Mo 3.68 9.01 16.11", "P 2.37 0.84 16.38", "Mo 1.38 6.80 16.68", "P 1.40 9.25 16.99", "Mo 3.61 4.61 17.25", "P 3.65 7.05 17.58", "Mo 1.28 2.43 17.86", "P 1.34 4.86 18.16", "Mo 3.51 0.24 18.50", "P 3.55 2.68 18.76", "Mo 2.51 8.64 19.09", "P 1.24 0.49 19.39", "Mo 4.75 6.45 19.69", "P 4.79 8.89 19.98", "Mo 2.44 4.27 20.26", "P 2.47 6.69 20.58", "Mo 4.65 2.06 20.88", "P 4.72 4.50 21.15", "Mo 3.71 10.48 21.49", "P 2.36 2.32 21.72", "Mo 1.34 8.28 22.06", "P 0.17 0.13 22.53", "Mo 3.65 6.13 22.65", "P 3.61 8.54 22.89", "Mo 1.29 3.87 23.20", "Mo 3.51 1.82 23.71", "P 1.42 6.24 23.74", "P 3.59 4.17 24.01"]}, "notes_on_the_results": {"doubts": ["In r²SCAN and RPBE the cleaved cell is spin-polarised."]}, "run_times": ["search for the boundary's low forms, on the learned potential NEP89 (in LAMMPS) and the learned potential PET-MAD, 4 runs: 609 to 1,235 s each on 16 vCPUs (AMD EPYC).", "r²SCAN relaxation of the bulk, in our DFT code (2 atoms): 25 s on 16 vCPUs (AMD EPYC).", "r²SCAN relaxation of one form of the boundary, with single points of it and of the perfect crystal, in our DFT code, 3 runs (80 to 88 atoms): 547 to 1,133 s each on 16 vCPUs (Intel Xeon).", "r²SCAN single points of the bicrystal and the perfect crystal, in our DFT code (80 atoms): 494 s on 16 vCPUs (AMD EPYC).", "search for the weakest cut, on the learned potential PET-MAD, 2 runs (80 to 160 atoms): 74 to 141 s each on 16 vCPUs (Intel Xeon).", "r²SCAN relaxation and single point of the cleaved cell, in our DFT code (80 atoms): 8,479 s on 16 vCPUs (Intel Xeon).", "search for the weakest cut, by annealing on broken bonds and then on the learned potential PET-MAD, 2 runs (80 to 160 atoms): 179 to 387 s each on 16 vCPUs (AMD EPYC).", "r²SCAN relaxation and single point of the cleaved cell, in our DFT code, 3 runs (48 to 160 atoms): 76 to 253 s each on one H100.", "r²SCAN single point of the bicrystal, on the k-points of its wider cleaved cell, in our DFT code (80 atoms): 34 s on one H100.", "PBEsol relaxation of the bulk, in our DFT code (2 atoms): 21 s on 16 vCPUs (AMD EPYC).", "PBEsol single points of the bicrystal and the perfect crystal, in our DFT code (80 atoms): 21 s on one H100.", "PBEsol single point of the cleaved cell, in our DFT code (80 atoms): 21 s on one H100.", "RPBE relaxation of the bulk, in our DFT code (2 atoms): 25 s on 16 vCPUs (AMD EPYC).", "RPBE single points of the bicrystal and the perfect crystal, in our DFT code (80 atoms): 31 s on one H100.", "RPBE single point of the cleaved cell, in our DFT code (80 atoms): 32 s on one H100.", "r²SCAN single points of the bicrystal and the perfect crystal, in our DFT code, 2 runs (80 to 88 atoms): 34 to 43 s each on one H100.", "search for the perfect crystal's weakest flat cut, on the learned potential PET-MAD (48 atoms): 41 s on 8 vCPUs (AMD EPYC)."]}